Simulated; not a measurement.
{"material": "I4/mmm Cs₂HgO₂(101) on Cc Ga₂Se₃(010)", "family": "junctions of semiconductors and insulators", "design": {"substrate": "Ga2Se3", "film": "Cs2HgO2", "fit": 1}, "method": "One abrupt interface between two stoichiometric slabs in vacuum, at 0 K, with the film strained to the substrate. Each crystal was relaxed beforehand in r²SCAN+rVV10 in VASP. The learned potential PET-MAD ranked its faces and endings, and with D3 chose the arrangement, and but for a ferromagnet set the film's thinning and inner displacements and each slab's far face, which DFT holds as they are. r²SCAN+rVV10 in our DFT code (PAW, 480 eV, dipole correction) relaxed up to 6 Å on each side of the interface, and the same atoms of each slab alone, for up to three pairs of endings. The values are those of the pair with the highest work of separation less what its two cuts cost in the potential. Band edges are those of the unstrained bulk crystals in HSE06, plus any spin–orbit shift from r²SCAN in VASP, lined up by the atoms' potentials in each slab's middle, and followed to the interface along any field there.", "check_against_measurements": {"summary": "The valence offsets were compared with published measurements on 103 pairs, whatever face was measured, and the conduction offsets on 40, many of them derived from measured gaps. They were 0.91 and 0.93 eV off (root mean square). Half of the valence offsets were within 0.38 eV, but 19 missed by over 1 eV, and the worst by 3.9 eV. Sorted afterwards, those with a face that is said to be made neutral by a partly filled plane, or with a warning of a field, did no better than predicting no change, and those with a gap of over 6 eV were about 1.2 eV off. The work and the dipole are unchecked. About a fifth of the library was added after this comparison: most of its magnets, ordered alloys and semimetals, every crystal of over 24 atoms, and those with Pr, Nd or a noble gas.", "properties": {"valence offset": {"bar": "missed, with a mean error in a change of 0.92 eV, against a bar of 0.35 and 1.76 for predicting no change", "least_change_taken_as_resolved": "0.95 eV"}, "conduction offset": {"bar": "missed, with a mean error in a change of 0.70 eV, against a bar of 0.35 and 1.42 for predicting no change", "least_change_taken_as_resolved": "0.95 eV"}}}, "known_limit": "Our DFT code often warns that a k-mesh, which is shifted off Γ, lacks the crystal's symmetry. For 107 bulk crystals with that warning, the HSE06 gaps were within 0.1 eV of VASP's. Its effect on the slabs is untested.", "warnings": ["Nothing tests whether the two crystals would react, or whether this interface could be grown. Other faces, endings or oxygen contents can give very different values."], "caution": "Some of these results are doubtful; see the notes after them.", "substrate": {"formula": "Ga2Se3", "space_group": "Cc", "lattice_lengths_A": [6.68, 11.665, 6.658], "face": "(010)", "cells_in_the_ending": 1, "outer_planes_before_relaxing": "GaSe₂, Ga₂Se₂ at 2.0 Å", "hse06_gap_eV": 2.06, "spin_orbit_coupling_included": true, "bare_ionisation_energy_eV": 5.8, "bare_electron_affinity_eV": 3.75}, "film": {"formula": "Cs2HgO2", "space_group": "I4/mmm", "lattice_lengths_A": [4.358, 4.358, 14.579], "face": "(101)", "cells_in_the_ending": 1, "outer_planes_before_relaxing": "Cs, O at 0.8 Å, Hg at 1.4 Å, O at 2.0 Å", "hse06_gap_eV": 3.41, "spin_orbit_coupling_included": true, "bare_ionisation_energy_eV": 3.84, "bare_electron_affinity_eV": 0.43}, "fit": "4 cells of Cs₂HgO₂(101) on 3 of Ga₂Se₃(010), with [1-1-1] along [101], in 126.4 Å² and 220 atoms; the film is strained by +0.0% and −4.7% in the plane and +3.5% along its normal", "values": {"valence_offset_eV": -0.09, "conduction_offset_eV": 1.27, "work_of_separation_J_per_m2": 0.49, "shortest_distance_across_A": 1.82, "interface_dipole_eV": -2.05, "alignment": "between types I and II, as the two valence edges are nearly level"}, "standard_errors": {}, "definitions": {"valence_offset_eV": "The film's valence edge less the substrate's.", "conduction_offset_eV": "The film's conduction edge less the substrate's.", "work_of_separation_J_per_m2": "The energy to part the interface into two relaxed slabs, with the film still strained.", "shortest_distance_across_A": "The shortest distance between an atom of the substrate and one of the film.", "interface_dipole_eV": "How far joining raises the film's levels against the substrate's, from where a common vacuum level puts them."}, "search": ["the learned potential PET-MAD, with D3's dispersion, relaxed 32 placings, and has a work of separation of 0.26 J/m² for this one", "Ga₂Se₃ ends, before relaxing and in one cell of its face, in GaSe₂, Ga₂Se₂ at 2.0 Å", "Cs₂HgO₂ ends, before relaxing and in one cell of its face, in Cs, O at 0.8 Å, Hg at 1.4 Å, O at 2.0 Å"], "other_endings": [], "bonding": "shortest distance across 1.82 Å (O–Ga, the film's atom first); contacts within 1.17 times their covalent radii and 0.7 Å of both atoms' shortest: O–Ga 0.8 per nm² at 1.82 Å, Cs–Se 5.5 per nm² at 3.43–3.82 Å, Cs–Ga 0.8 per nm² at 3.93 Å", "structure": {"cell_A": [[4.516, 6.327, 0.0], [-15.457, 6.327, 0.0], [0.0, 0.0, 60.48]], "symbols": "Se Se Ga Se Ga Ga Se Ga Se Se Se Se Ga Se Ga Ga Se Ga Se Se Se Se Ga Se Ga Ga Se Ga Se Se Se Se Ga Se Ga Ga Se Ga Se Se Se Se Ga Se Ga Ga Se Ga Se Se Se Se Ga Se Ga Ga Se Ga Se Se Se Se Ga Se Ga Ga Se Ga Se Se Se Se Ga Se Ga Ga Se Ga Se Se Se Se Ga Se Ga Ga Se Ga Se Se Se Se Ga Se Ga Ga Se Ga Se Se Se Se Ga Se Ga Ga Se Ga Se Se Se Se Ga Se Ga Ga Se Ga Se Se Cs O Hg O Cs Cs O Hg O Cs Cs O Hg O Cs Cs O Hg O Cs Cs O Hg O Cs Cs O Hg O Cs Cs O Hg O Cs Cs O Hg O Cs Cs O Hg O Cs Cs O Hg O Cs Cs O Hg O Cs Cs O Hg O Cs Cs O Hg O Cs Cs O Hg O Cs Cs O Hg O Cs Cs O Hg O Cs Cs O Hg O Cs Cs O Hg O Cs Cs O Hg O Cs Cs O Hg O Cs", "substrate_atoms": 120, "positions_from_the_learned_potential_A": [[-11.12, 5.34, 7.82], [-8.68, 8.62, 7.97], [-2.51, 6.4, 8.42], [-5.51, 8.56, 9.8], [-3.2, 9.31, 9.9], [-12.03, 6.08, 9.88], [-9.88, 11.74, 10.09], [-6.53, 9.49, 11.83], [-10.97, 5.49, 11.9], [-8.76, 8.44, 11.92], [-5.43, 8.44, 13.76], [-9.75, 11.82, 13.78], [-3.22, 9.49, 13.83], [-11.11, 5.43, 15.64], [-8.76, 6.13, 15.72], [-6.5, 9.3, 15.79], [-8.85, 8.59, 15.87], [-5.48, 6.33, 17.68], [-5.35, 8.66, 17.73], [-9.83, 11.6, 17.75], [-11.02, 5.27, 19.59], [-8.68, 8.66, 19.61], [-2.15, 6.33, 19.66], [-5.52, 8.59, 21.48], [-3.18, 9.3, 21.55], [-12.09, 6.13, 21.62], [-9.92, 11.75, 21.7], [-6.55, 9.49, 23.52], [-10.94, 5.5, 23.56], [-8.76, 8.44, 23.58], [-5.41, 8.41, 25.41], [-9.78, 11.82, 25.47], [-7.71, 3.16, 25.49], [-11.05, 5.37, 27.19], [-8.7, 6.07, 27.46], [-6.52, 9.26, 27.39], [-8.83, 8.55, 27.55], [-5.87, 6.33, 28.96], [-5.33, 8.56, 29.33], [-9.91, 11.66, 29.54], [2.2, 5.34, 7.82], [0.12, 2.29, 7.97], [-9.17, 6.4, 8.42], [-12.17, 8.56, 9.8], [-9.86, 9.31, 9.9], [1.28, 6.08, 9.88], [-1.08, 5.41, 10.09], [-13.19, 9.49, 11.83], [2.35, 5.49, 11.9], [0.04, 2.11, 11.92], [-12.09, 8.44, 13.76], [-0.95, 5.5, 13.78], [-9.88, 9.49, 13.83], [2.21, 5.43, 15.64], [-10.9, 12.46, 15.72], [-13.16, 9.3, 15.79], [-0.05, 2.26, 15.87], [-12.14, 6.33, 17.68], [-12.01, 8.66, 17.73], [-1.03, 5.27, 17.75], [2.29, 5.27, 19.59], [0.12, 2.33, 19.61], [-8.81, 6.33, 19.66], [-12.18, 8.59, 21.48], [-9.83, 9.3, 21.55], [1.22, 6.13, 21.62], [-1.12, 5.43, 21.7], [2.25, 3.17, 23.52], [2.38, 5.5, 23.56], [0.04, 2.11, 23.58], [-12.09, 8.44, 25.45], [-0.98, 5.48, 25.42], [-9.85, 9.48, 25.5], [2.24, 5.42, 27.28], [-10.85, 12.41, 27.47], [-13.2, 9.31, 27.43], [-0.05, 2.24, 27.57], [-12.5, 6.35, 28.79], [-11.99, 8.56, 29.35], [-1.15, 5.36, 29.45], [-4.46, 5.34, 7.82], [-2.03, 8.62, 7.97], [4.15, 6.4, 8.42], [-3.37, 2.24, 9.8], [-1.06, 2.98, 9.9], [-5.38, 6.08, 9.88], [-7.74, 5.41, 10.09], [-4.39, 3.16, 11.83], [-4.31, 5.49, 11.9], [-2.1, 8.44, 11.92], [-3.29, 2.11, 13.76], [-7.61, 5.5, 13.78], [-1.08, 3.17, 13.83], [-4.45, 5.43, 15.64], [-2.1, 6.13, 15.72], [-4.36, 2.97, 15.79], [-2.19, 8.59, 15.87], [1.18, 6.33, 17.68], [-3.21, 2.33, 17.73], [-7.69, 5.27, 17.75], [-4.36, 5.27, 19.59], [-2.02, 8.66, 19.61], [4.51, 6.33, 19.66], [-3.38, 2.26, 21.48], [-1.03, 2.97, 21.55], [-5.43, 6.13, 21.62], [-7.78, 5.43, 21.7], [-4.41, 3.17, 23.52], [-4.28, 5.5, 23.56], [-2.11, 8.44, 23.58], [-3.28, 2.11, 25.45], [-7.63, 5.49, 25.46], [-1.06, 3.15, 25.5], [-4.45, 5.39, 27.27], [-2.09, 6.11, 27.38], [-4.37, 2.97, 27.45], [-2.19, 8.57, 27.54], [0.83, 6.43, 28.92], [-3.31, 2.3, 29.48], [-7.85, 5.34, 29.58], [-11.55, 11.24, 52.66], [-14.02, 6.37, 51.59], [-12.56, 7.63, 51.3], [-11.09, 8.91, 50.93], [-0.68, 1.01, 49.73], [2.73, 3.9, 48.41], [-10.45, 11.75, 47.48], [-13.67, 6.78, 46.86], [-12.37, 8.14, 46.24], [2.72, 6.48, 45.42], [1.67, 3.13, 43.98], [-11.41, 10.97, 43.16], [-14.64, 6.0, 42.54], [-13.34, 7.36, 41.92], [-10.96, 8.87, 41.1], [0.71, 2.35, 39.66], [-12.38, 10.19, 38.84], [-11.08, 11.55, 38.22], [-14.21, 6.51, 37.72], [-11.98, 8.1, 36.68], [-0.34, 1.46, 35.45], [1.81, 3.13, 34.34], [-12.15, 10.69, 33.94], [-10.65, 11.9, 33.7], [-13.15, 7.15, 32.59], [-3.35, 1.75, 52.66], [-1.29, 3.2, 51.59], [0.16, 4.46, 51.3], [1.63, 5.74, 50.93], [-3.42, 4.17, 49.73], [-0.01, 7.07, 48.41], [-2.24, 2.26, 47.48], [-0.95, 3.62, 46.86], [0.35, 4.97, 46.24], [-4.53, 3.32, 45.42], [-1.06, 6.29, 43.98], [-3.21, 1.48, 43.16], [-1.91, 2.84, 42.54], [-0.61, 4.19, 41.92], [1.76, 5.71, 41.1], [-2.03, 5.51, 39.66], [0.34, 7.03, 38.84], [-2.88, 2.06, 38.22], [-1.52, 3.37, 37.69], [0.69, 4.92, 36.66], [-3.13, 4.59, 35.27], [-1.0, 6.14, 34.15], [0.52, 7.36, 33.84], [-2.5, 2.26, 33.7], [-0.49, 3.69, 32.45], [-6.08, 4.91, 52.66], [-4.03, 6.37, 51.59], [-2.57, 7.63, 51.3], [-5.62, 2.58, 50.93], [-6.16, 7.33, 49.73], [-7.26, 3.9, 48.41], [-4.98, 5.42, 47.48], [-3.68, 6.78, 46.86], [-2.38, 8.14, 46.24], [-7.26, 6.48, 45.42], [-3.8, 9.45, 43.98], [-5.94, 4.64, 43.16], [-4.65, 6.0, 42.54], [-3.35, 7.36, 41.92], [-5.49, 2.54, 41.1], [-4.76, 8.68, 39.66], [-6.91, 3.86, 38.84], [-5.61, 5.22, 38.22], [-4.25, 6.52, 37.66], [-2.03, 8.08, 36.61], [-5.71, 7.8, 35.26], [-3.53, 9.53, 34.2], [-6.59, 4.44, 33.7], [-5.12, 5.67, 33.34], [-3.05, 7.23, 32.25], [-8.82, 8.07, 52.66], [-6.76, 9.53, 51.59], [-9.82, 4.46, 51.3], [-8.35, 5.74, 50.93], [-8.89, 10.5, 49.73], [-9.99, 7.07, 48.41], [-7.71, 8.58, 47.48], [-6.42, 9.94, 46.86], [-9.63, 4.97, 46.24], [-10.0, 9.65, 45.42], [-11.05, 6.29, 43.98], [-8.68, 7.8, 43.16], [-7.38, 9.17, 42.54], [-6.08, 10.52, 41.92], [-8.23, 5.71, 41.1], [-12.01, 5.51, 39.66], [-9.64, 7.03, 38.84], [-8.35, 8.39, 38.22], [-6.96, 9.66, 37.69], [-9.24, 4.93, 36.63], [-8.48, 10.99, 35.41], [-10.82, 6.36, 34.31], [-9.35, 7.61, 33.89], [-7.86, 8.83, 33.63], [-5.86, 10.4, 32.45]], "relaxed_positions_A": [[-11.12, 5.34, 7.82], [-8.68, 8.62, 7.97], [-2.51, 6.4, 8.42], [-5.51, 8.56, 9.8], [-3.2, 9.31, 9.9], [-12.03, 6.08, 9.88], [-9.88, 11.74, 10.09], [-6.53, 9.49, 11.83], [-10.97, 5.49, 11.9], [-8.76, 8.44, 11.92], [-5.43, 8.44, 13.76], [-9.75, 11.82, 13.78], [-3.22, 9.49, 13.83], [-11.11, 5.43, 15.64], [-8.76, 6.13, 15.72], [-6.5, 9.3, 15.79], [-8.85, 8.59, 15.87], [-5.48, 6.33, 17.68], [-5.35, 8.66, 17.73], [-9.83, 11.6, 17.75], [-11.02, 5.27, 19.59], [-8.68, 8.66, 19.61], [-2.15, 6.33, 19.66], [-5.52, 8.59, 21.48], [-3.18, 9.3, 21.55], [-12.09, 6.13, 21.62], [-9.92, 11.75, 21.7], [-6.55, 9.49, 23.52], [-10.94, 5.5, 23.56], [-8.76, 8.44, 23.58], [-5.42, 8.38, 25.41], [-9.78, 11.8, 25.44], [-7.73, 3.14, 25.52], [-11.02, 5.28, 27.19], [-8.66, 6.03, 27.49], [-6.52, 9.15, 27.46], [-8.85, 8.51, 27.56], [-5.92, 6.28, 29.94], [-5.41, 8.55, 29.43], [-9.92, 11.66, 29.51], [2.2, 5.34, 7.82], [0.12, 2.29, 7.97], [-9.17, 6.4, 8.42], [-12.17, 8.56, 9.8], [-9.86, 9.31, 9.9], [1.28, 6.08, 9.88], [-1.08, 5.41, 10.09], [-13.19, 9.49, 11.83], [2.35, 5.49, 11.9], [0.04, 2.11, 11.92], [-12.09, 8.44, 13.76], [-0.95, 5.5, 13.78], [-9.88, 9.49, 13.83], [2.21, 5.43, 15.64], [-10.9, 12.46, 15.72], [-13.16, 9.3, 15.79], [-0.05, 2.26, 15.87], [-12.14, 6.33, 17.68], [-12.01, 8.66, 17.73], [-1.03, 5.27, 17.75], [2.29, 5.27, 19.59], [0.12, 2.33, 19.61], [-8.81, 6.33, 19.66], [-12.18, 8.59, 21.48], [-9.83, 9.3, 21.55], [1.22, 6.13, 21.62], [-1.12, 5.43, 21.7], [2.25, 3.17, 23.52], [2.38, 5.5, 23.56], [0.04, 2.11, 23.58], [-12.09, 8.43, 25.42], [-1.06, 5.5, 25.47], [-9.85, 9.46, 25.53], [2.24, 5.4, 27.25], [-10.86, 12.4, 27.43], [-13.22, 9.29, 27.4], [-0.08, 2.22, 27.53], [-12.48, 6.31, 28.74], [-11.99, 8.53, 29.29], [-1.12, 5.29, 29.43], [-4.46, 5.34, 7.82], [-2.03, 8.62, 7.97], [4.15, 6.4, 8.42], [-3.37, 2.24, 9.8], [-1.06, 2.98, 9.9], [-5.38, 6.08, 9.88], [-7.74, 5.41, 10.09], [-4.39, 3.16, 11.83], [-4.31, 5.49, 11.9], [-2.1, 8.44, 11.92], [-3.29, 2.11, 13.76], [-7.61, 5.5, 13.78], [-1.08, 3.17, 13.83], [-4.45, 5.43, 15.64], [-2.1, 6.13, 15.72], [-4.36, 2.97, 15.79], [-2.19, 8.59, 15.87], [1.18, 6.33, 17.68], [-3.21, 2.33, 17.73], [-7.69, 5.27, 17.75], [-4.36, 5.27, 19.59], [-2.02, 8.66, 19.61], [4.51, 6.33, 19.66], [-3.38, 2.26, 21.48], [-1.03, 2.97, 21.55], [-5.43, 6.13, 21.62], [-7.78, 5.43, 21.7], [-4.41, 3.17, 23.52], [-4.28, 5.5, 23.56], [-2.11, 8.44, 23.58], [-3.34, 2.14, 25.49], [-7.6, 5.47, 25.47], [-1.11, 3.17, 25.5], [-4.57, 5.44, 27.73], [-2.24, 6.06, 27.44], [-4.43, 3.06, 27.52], [-2.22, 8.55, 27.57], [0.82, 6.4, 28.9], [-3.3, 2.26, 29.49], [-8.04, 5.29, 29.64], [-11.5, 11.26, 52.44], [-13.96, 6.39, 51.37], [-12.5, 7.65, 51.09], [-11.03, 8.93, 50.71], [-0.63, 1.03, 49.51], [2.79, 3.93, 48.19], [-10.39, 11.77, 47.27], [-13.61, 6.81, 46.64], [-12.31, 8.16, 46.02], [2.78, 6.51, 45.2], [1.73, 3.15, 43.76], [-11.36, 10.99, 42.94], [-14.58, 6.03, 42.32], [-13.28, 7.38, 41.7], [-10.91, 8.9, 40.88], [0.76, 2.37, 39.44], [-12.32, 10.22, 38.62], [-11.03, 11.58, 38.0], [-14.15, 6.53, 37.5], [-11.93, 8.11, 36.53], [-0.32, 1.45, 35.31], [1.83, 3.16, 34.22], [-12.12, 10.71, 33.8], [-10.62, 11.91, 33.52], [-13.12, 7.2, 32.51], [-3.29, 1.77, 52.44], [-1.24, 3.23, 51.37], [0.22, 4.49, 51.09], [1.69, 5.77, 50.71], [-3.36, 4.2, 49.51], [0.05, 7.09, 48.19], [-2.19, 2.28, 47.27], [-0.89, 3.64, 46.64], [0.41, 5.0, 46.02], [-4.47, 3.35, 45.2], [-1.01, 6.32, 43.76], [-3.15, 1.5, 42.94], [-1.86, 2.87, 42.32], [-0.56, 4.22, 41.7], [1.81, 5.73, 40.88], [-1.97, 5.54, 39.44], [0.4, 7.05, 38.62], [-2.82, 2.09, 38.0], [-1.52, 3.43, 37.41], [0.78, 4.91, 36.52], [-3.12, 4.64, 35.15], [-1.06, 6.17, 34.01], [0.48, 7.39, 33.75], [-2.57, 2.32, 33.63], [-0.47, 3.66, 32.39], [-6.03, 4.94, 52.44], [-3.97, 6.39, 51.37], [-2.52, 7.65, 51.09], [-5.56, 2.6, 50.71], [-6.1, 7.36, 49.51], [-7.2, 3.93, 48.19], [-4.92, 5.45, 47.27], [-3.63, 6.81, 46.64], [-2.33, 8.16, 46.02], [-7.21, 6.51, 45.2], [-3.74, 9.48, 43.76], [-5.89, 4.67, 42.94], [-4.59, 6.03, 42.32], [-3.29, 7.38, 41.7], [-5.44, 2.57, 40.88], [-4.71, 8.7, 39.44], [-6.85, 3.89, 38.62], [-5.56, 5.25, 38.0], [-4.21, 6.54, 37.38], [-1.88, 8.14, 36.49], [-5.53, 7.92, 35.15], [-3.14, 9.96, 33.89], [-6.53, 4.76, 32.76], [-5.29, 5.88, 31.6], [-2.75, 7.5, 31.92], [-8.76, 8.1, 52.44], [-6.71, 9.56, 51.37], [-9.77, 4.49, 51.09], [-8.3, 5.77, 50.71], [-8.84, 10.52, 49.51], [-9.94, 7.09, 48.19], [-7.66, 8.61, 47.27], [-6.36, 9.97, 46.64], [-9.58, 5.0, 46.02], [-9.94, 9.68, 45.2], [-10.99, 6.32, 43.76], [-8.62, 7.83, 42.94], [-7.33, 9.19, 42.32], [-6.03, 10.55, 41.7], [-8.17, 5.73, 40.88], [-11.96, 5.54, 39.44], [-9.59, 7.05, 38.62], [-8.29, 8.41, 38.0], [-6.85, 9.62, 37.41], [-9.13, 4.99, 36.51], [-8.48, 10.97, 35.26], [-10.82, 6.35, 34.22], [-9.26, 7.51, 33.84], [-7.69, 8.64, 33.6], [-5.95, 10.46, 32.34]], "largest_force_eV_per_A": 0.039}, "notes_on_the_results": {"warnings": ["The interface has rearranged, moving an atom of O in Cs₂HgO₂ by 1.5 Å. The work includes that, and another search could end elsewhere."]}, "run_times": ["structure search with the learned potential PET-MAD and D3 (220 atoms): 387 s on 16 vCPUs (AMD EPYC).", "r²SCAN+rVV10 potentials and edges of a bulk crystal in our DFT code, 2 runs (5 to 10 atoms): 7 to 39 s each on 16 vCPUs (AMD EPYC).", "HSE06 band edges of a bulk crystal in our DFT code, 2 runs (5 to 10 atoms): 11 to 19 s each on 16 vCPUs (AMD EPYC).", "r²SCAN+rVV10 relaxation of a slab in our DFT code, 3 runs (100 to 220 atoms): 79 to 2,379 s each on 16 vCPUs (AMD EPYC).", "r²SCAN+rVV10 single point of a slab in our DFT code (220 atoms): 294 s on 60 vCPUs (AMD EPYC).", "r²SCAN+rVV10 single point of a slab in our DFT code, 2 runs (100 to 120 atoms): 92 to 173 s each on 16 vCPUs (AMD EPYC)."]}